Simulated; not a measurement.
{"material": "amorphous As₄₃Se₅₇", "family": "chalcogenide glasses", "design": {"Ge": 0, "As": 43, "Sb": 0, "Si": 0, "Ga": 0, "chalcogens": {"Se": 100}}, "nominal_atomic_percent": {"As": 43, "Se": 57.0}, "method": "One small cell of this glass, which a learned potential quenched from the melt. r²SCAN-D3 in the DFT code relaxed the atoms without spin, in a cell whose volume the potential had set, and HSE06 was run on the result. A gap lies between a cell's highest filled and lowest empty levels at Γ. The gap without tail states leaves about four orbitals per hundred atoms out of each band. The formation energy is from the elements' crystals, with no correction. The quench is many orders of magnitude faster than any real melt's, and the glass has no hydrogen or pores, so a deposited film may be denser or lighter. This composition may crystallise or unmix when it is really melted. In tests r²SCAN-D3 lowered the potential's resting cells by 20 to 75 meV/atom, so the potential's structures are approximate.", "check_against_measurements": "None of these values has been checked against measurements.", "atoms_in_the_cell": {"As": 34, "Se": 45}, "shows_crystalline_order": false, "formation_energy_ev_per_atom": -0.026, "r2scan_gap_ev": 1.372, "r2scan_gap_without_tail_states_ev": 1.636, "hse06_gap_ev": 1.842, "hse06_gap_without_tail_states_ev": 2.132, "relaxation": {"converged": true, "steps": 24, "energy_change_ev": -1.54, "largest_force_left_ev_per_angstrom": 0.04}, "structure_from_the_learned_potential": {"cubic_cell_side_angstrom": 13.366, "positions_angstrom": {"As": [[1.586, 3.126, 8.388], [10.582, 12.086, 9.602], [0.43, 1.249, 9.578], [8.316, 4.71, 2.391], [3.258, 4.599, 3.766], [5.288, 8.97, 10.207], [9.0, 5.787, 10.317], [12.351, 4.237, 6.219], [2.3, 6.782, 9.935], [9.58, 8.916, 6.892], [4.791, 11.379, 9.152], [9.119, 5.704, 5.603], [6.87, 3.219, 10.202], [13.139, 3.604, 2.718], [5.12, 7.215, 8.377], [11.115, 2.74, 10.927], [8.84, 0.779, 0.022], [10.14, 6.069, 3.355], [3.084, 0.259, 11.829], [12.182, 6.663, 1.045], [2.545, 1.416, 2.087], [2.651, 8.079, 4.323], [7.001, 0.56, 7.969], [10.16, 10.851, 12.731], [12.791, 8.008, 6.49], [0.033, 12.627, 6.971], [9.029, 8.03, 2.254], [3.283, 8.341, 11.62], [1.914, 9.633, 1.248], [2.229, 11.645, 4.124], [8.046, 1.175, 3.192], [9.845, 12.24, 6.272], [0.145, 9.462, 12.789], [2.646, 3.339, 0.441]], "Se": [[0.071, 6.108, 5.115], [1.758, 10.097, 11.082], [6.874, 1.648, 1.144], [4.441, 6.492, 4.707], [10.984, 7.214, 7.906], [7.059, 6.705, 1.884], [10.085, 7.458, 0.137], [7.026, 11.525, 8.185], [1.645, 10.93, 6.349], [4.104, 2.428, 12.129], [9.732, 9.993, 10.512], [4.356, 5.493, 9.878], [6.942, 12.426, 3.714], [2.08, 7.374, 2.064], [7.452, 4.279, 4.597], [3.137, 12.864, 0.764], [4.414, 4.478, 1.651], [7.09, 8.467, 11.497], [11.315, 5.056, 10.292], [8.111, 1.122, 10.067], [4.03, 10.027, 3.841], [4.829, 3.413, 6.93], [7.781, 7.672, 5.849], [11.443, 12.697, 11.807], [12.48, 11.012, 8.525], [11.867, 12.845, 5.087], [0.437, 10.529, 2.908], [0.842, 2.699, 6.149], [0.068, 2.502, 11.591], [2.9, 8.04, 7.958], [8.845, 1.053, 6.441], [0.136, 7.103, 12.424], [11.263, 3.286, 4.252], [11.93, 4.266, 0.742], [5.135, 12.446, 11.267], [10.109, 0.53, 2.066], [8.801, 11.155, 4.316], [8.075, 4.478, 8.507], [3.62, 1.833, 8.217], [8.015, 4.34, 12.003], [0.139, 1.277, 2.106], [11.154, 9.096, 5.074], [4.448, 2.683, 4.755], [8.016, 11.891, 13.123], [11.597, 1.769, 8.747]]}}, "structure_relaxed_by_dft": {"cubic_cell_side_angstrom": 13.366, "positions_angstrom": {"As": [[1.554, 3.213, 8.075], [10.801, 11.925, 9.869], [0.544, 1.39, 9.456], [7.975, 4.772, 2.682], [3.301, 4.289, 3.707], [5.134, 9.027, 9.995], [8.953, 5.914, 10.526], [12.287, 4.173, 5.98], [2.322, 6.614, 10.239], [10.066, 9.003, 7.177], [4.789, 11.447, 9.237], [9.367, 5.865, 5.739], [6.848, 3.238, 10.341], [12.871, 3.489, 2.484], [4.711, 7.395, 8.102], [11.228, 2.776, 10.994], [8.957, 0.589, 13.124], [9.906, 6.25, 3.335], [2.926, 0.119, 11.856], [11.994, 6.76, 1.192], [2.107, 1.472, 1.967], [2.632, 7.807, 4.274], [6.966, 0.514, 8.189], [10.648, 10.851, 12.949], [13.057, 8.048, 6.048], [13.28, 12.843, 6.985], [8.652, 8.142, 2.344], [3.355, 8.423, 11.632], [2.253, 9.613, 1.302], [2.596, 11.485, 4.286], [7.562, 1.286, 2.725], [9.686, 12.208, 6.218], [0.321, 9.542, 13.043], [2.563, 3.405, 0.416]], "Se": [[0.051, 5.984, 4.813], [1.64, 10.012, 11.092], [6.74, 1.316, 0.426], [4.335, 6.17, 4.793], [11.722, 7.358, 7.929], [6.739, 6.757, 2.051], [9.922, 7.635, 0.259], [7.122, 11.502, 8.626], [1.678, 11.193, 6.488], [3.691, 2.446, 11.917], [10.742, 9.677, 10.847], [4.452, 5.587, 9.649], [6.769, 12.449, 3.64], [2.426, 7.302, 1.902], [7.544, 4.477, 5.071], [3.115, 13.019, 0.871], [4.581, 3.937, 1.663], [7.188, 8.702, 10.811], [11.224, 5.052, 10.293], [8.303, 1.317, 10.07], [4.197, 9.678, 4.47], [4.993, 3.223, 6.888], [8.127, 7.73, 6.615], [11.827, 12.764, 11.912], [12.59, 11.095, 8.495], [11.704, 12.898, 5.13], [0.794, 10.401, 3.065], [0.763, 2.616, 5.874], [0.261, 2.848, 11.377], [2.334, 7.808, 8.132], [8.551, 0.934, 6.406], [13.349, 7.211, 12.571], [11.098, 3.193, 4.111], [11.627, 4.41, 0.645], [5.095, 12.508, 11.387], [9.786, 0.723, 2.085], [8.699, 11.309, 4.115], [7.706, 4.825, 8.72], [3.506, 1.832, 8.044], [8.023, 4.337, 12.124], [13.078, 1.272, 1.594], [11.113, 9.052, 4.97], [4.76, 2.593, 4.646], [8.359, 11.652, 12.846], [11.599, 1.607, 8.842]]}}, "run_times": ["a learned potential's quench at 0.5 K/ps in LAMMPS, 4 melts to a run, 4 runs (400 atoms): 5,788 to 6,072 s each on 4 vCPUs (AMD EPYC).", "a learned potential's quench of 6 small cells in LAMMPS (79 atoms): 266 s on 4 vCPUs (AMD EPYC).", "r²SCAN-D3 relaxation, 6 runs (79 atoms): 131 to 376 s each on 16 vCPUs (AMD EPYC, Intel Xeon).", "r²SCAN-D3 single point, 6 runs (79 atoms): 8 to 22 s each on 16 vCPUs (AMD EPYC, Intel Xeon).", "HSE06 single point, 6 runs (79 atoms): 29 to 71 s each on 16 vCPUs (AMD EPYC, Intel Xeon)."]}